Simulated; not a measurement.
{"series": "Thermal ALD on Ir(211) with CH3OH", "what_changes": "the metal's precursor", "about": "These values are gathered from the members' own records, and the series may have further members that aren't given here. A pair of members is compared in the methods that have both. The methods disagree on it if two put it in opposite orders, each by more than any stated margin, and it's otherwise too close to tell if one is within that margin. Signs are counted likewise. A percentage is null where the mean size is within the margin. Agreement between methods doesn't show that they're right.", "quantities": [{"quantity": "the lowest temperature at which the precursor by itself goes on depositing its metal, or a carbide, nitride, oxide or phosphide of it, in K", "methods_and_checks": ["Our own mean-field simulations of thermal ALD on one face of the film, every 25 °C from 50 to 650 °C, with rate constants from plane-wave DFT: rev-vdW-DF2's structures and vibrations, and each functional's single points. Doses are 10 Pa of the precursor for 2 s and 100 Pa of each co-reactant for 10 s. optB88-vdW is close kin to rev-vdW-DF2, and RPBE has no dispersion, which can give a molecule a false barrier to landing. The model has only the film's own surface and buries free carbon only where a quantity says so, so it can miss the decomposition that ends a real window. It assumes that by-products never return, so that an uphill cycle can run, that a dose of Si or B limits itself, and that just one layer of a compound film can react in a cycle, and mixes freely. It also assumes that H and a co-reactant's own species don't crowd the precursor's, though in DFT's layers they do. Many windows rest on that, so a note gives rev-vdW-DF2's value with shared crowding where it differs. Each cycle has its own list of steps, whose choice can change a carbon-bearing precursor's growth hundreds of times, and decide whether there is any. A full layer can jam, since a step's products need their whole size in it, which can give a false lack of growth. Growth can be very sensitive to those sizes: making one residue 7% smaller cut one cycle's a hundredfold, and giving fragments that differ only in H their own sizes, in place of one, moved some onsets by over 200 K, in several functionals alike. Growth counts as the film's where it's near its composition, the precursor doesn't go on depositing with its residues, and no one foreign solid stays favoured, with over one atom a nm² of its foreign elements on the face, through all the doses (in unlimited growth, the precursor's) of the last cycle, or of most of the last ones where they swing. One usually is after some dose, so a real film may be impure. Growth doesn't count as self-limited where a longer dose of the precursor, or of a co-reactant with Al or Zn, was found to raise the deposit steeply, to several layers. All four functionals put every checked deposition from a halide, a carbonyl or RuO4 too far uphill, by about half of its enthalpy's mean size, so a lack of growth, or etching, may be false even where they agree. This model missed our pass mark against published processes (70% of each outcome right, and temperatures within 50 K, better than guessing their median and 75% in order). So did an earlier version, whose cases guided its changes. It ran at its own doses, on flat faces, and is fitted to no case, but wasn't built blind to any. Growth counted, self-limited or not, at any temperature that the paper tried, unless one foreign solid stayed favoured. The figures are rev-vdW-DF2's. Its new cases are too few for a pass. Of 6 processes that grew the metal, it grew it in 3, but all of those are just old cases with one more dose. In 6 that grew an oxide or a nitride, it grew no metal, but nothing else either. For 7 precursors, its temperatures of decomposition were a mean 219 K from the published ones (42% of the absolute temperature; +162 K with its sign), or 120 K (23%; +40 K) if their carbon can become graphite, against 85 K for guessing their median. Many of the published ones are only upper bounds, and one is disputed. On the old cases, which are no test of the changes, it grew the metal in 19 of the 24 that did (RPBE in 4, and rev-vdW-DF2 in 2 if every adsorbate crowds every other), and wrongly in 3 of the 11 that didn't. It was off by 78 K (16%; +58 K) in 18 lowest reported temperatures of growth, against 47 K for guessing, and by 267 K (50%; +255 K) in 8 of decomposition, or 126 K (24%; +37 K) with graphite, against 86 K. Temperatures outside 50 to 650 °C count as those ends, and without graphite 9 of the 15 precursors didn't decompose below 650 °C. Most of the processes that grew the metal burn the ligands of Ru, Rh or Ir, and none confirms the model's growth from a chloride, or of a silicide or an aluminide. The model also missed our pass mark on published processes for Co, Cu, Ni, Pt, W and four nitrides, with no silicide or aluminide among them. They were listed beforehand, but the model was then changed after runs on closely related cycles, and a few weren't calculated. In rev-vdW-DF2 it grew the metal in 13 of 15 that did (7 if every adsorbate crowds every other, and 4 in RPBE), though two of those were only a Cu precursor's own decomposition. The count stayed at 13 until more of nitrogen's steps were added, which made it 14, but that came after these results had been seen, so the gain is no test. It grew the metal in just 2 of 12 more that had been set aside as poorer tests. It grew a conducting nitride in 2 of 10 that did, and only from 450 °C. Of 28 that gave an oxide, another nitride or nothing, it wrongly grew the conductor in 11 (4 with that crowding), and nothing in 14. With O₂ or O₃ as the only co-reactant, all 12 processes of Co, Cu, Ni and W really gave oxides, but it gave the metal in 7. It was off by a mean 122 K (23% of the absolute temperature; +89 K with its sign) in 11 lowest reported temperatures of growth, most of all on the nitrides, against 79 K for guessing their median. In 11 temperatures of decomposition, many only bounds and none on Cu or Ni, it was off by 264 K (51%; +264 K), or 135 K (26%; +84 K) with graphite, against 66 K. Those figures count as 650 °C the 2 that didn't grow below that, and the 7 that didn't decompose (1 with graphite)."], "members": [{"member": "Ir(C2H4)2(acac)", "note": "No temperature can be given in rev-vdW-DF2, r²SCAN+rVV10, optB88-vdW and RPBE. In the model all sites are alike, and each fragment and top has the best place that was found, so on this face every site can act as the step's edge, and the terraces have no paths of their own. The precursor's carbon has no sink in the model's main runs, so any that stays shuts the face, and limits the growth by assumption. A lack of deposition by the precursor alone, or a window's upper end, is therefore no sign that it's stable. In the other limit, if its carbon can also become graphite with no barrier, which may be too easy, the precursor alone first goes on depositing at 200 °C in rev-vdW-DF2. Only bare C atoms and chains become graphite, so any other fragments can jam the face, and delay that by over 100 K."}, {"member": "Ir(C2H4)2Cp", "note": "No temperature can be given in rev-vdW-DF2, r²SCAN+rVV10, optB88-vdW and RPBE. In the model all sites are alike, and each fragment and top has the best place that was found, so on this face every site can act as the step's edge, and the terraces have no paths of their own. As the precursor lands, a ligand already lets go of much of its hold on the metal, so its binding includes that, and its first barriers aren't those of the whole molecule. Whether a search finds such a form is partly chance, and can make similar precursors' binding differ by over 2 eV. The precursor's carbon has no sink in the model's main runs, so any that stays shuts the face, and limits the growth by assumption. A lack of deposition by the precursor alone, or a window's upper end, is therefore no sign that it's stable. In the other limit, if its carbon can also become graphite with no barrier, which may be too easy, the precursor alone first goes on depositing at 400 °C in rev-vdW-DF2. Only bare C atoms and chains become graphite, so any other fragments can jam the face, and delay that by over 100 K."}, {"member": "Ir(CH2CHCH2)(CO)3", "note": "Perhaps lower in rev-vdW-DF2 and optB88-vdW. With shared crowding, 348 K. In the model all sites are alike, and each fragment and top has the best place that was found, so on this face every site can act as the step's edge, and the terraces have no paths of their own. As the precursor lands, a ligand already lets go of much of its hold on the metal, so its binding includes that, and its first barriers aren't those of the whole molecule. Whether a search finds such a form is partly chance, and can make similar precursors' binding differ by over 2 eV. The precursor's carbon has no sink in the model's main runs, so any that stays shuts the face, and limits the growth by assumption. A lack of deposition by the precursor alone, or a window's upper end, is therefore no sign that it's stable. In the other limit, if its carbon can also become graphite with no barrier, which may be too easy, the precursor alone first goes on depositing at 50 °C in rev-vdW-DF2. Only bare C atoms and chains become graphite, so any other fragments can jam the face, and delay that by over 100 K.", "rev-vdW-DF2": 323.0, "r²SCAN+rVV10": 348.0, "optB88-vdW": 323.0}, {"member": "Ir(CH2CHCH2)3", "note": "Perhaps lower in rev-vdW-DF2, r²SCAN+rVV10 and optB88-vdW. In the model all sites are alike, and each fragment and top has the best place that was found, so on this face every site can act as the step's edge, and the terraces have no paths of their own. As the precursor lands, a ligand already lets go of much of its hold on the metal, so its binding includes that, and its first barriers aren't those of the whole molecule. Whether a search finds such a form is partly chance, and can make similar precursors' binding differ by over 2 eV. The precursor's carbon has no sink in the model's main runs, so any that stays shuts the face, and limits the growth by assumption. A lack of deposition by the precursor alone, or a window's upper end, is therefore no sign that it's stable. In the other limit, if its carbon can also become graphite with no barrier, which may be too easy, the precursor alone first goes on depositing at 50 °C in rev-vdW-DF2. Only bare C atoms and chains become graphite, so any other fragments can jam the face, and delay that by over 100 K.", "rev-vdW-DF2": 323.0, "r²SCAN+rVV10": 323.0, "optB88-vdW": 323.0}, {"member": "Ir(CH2CHCHCH2)Cp", "note": "No temperature can be given in r²SCAN+rVV10 and RPBE. With shared crowding, none. In the model all sites are alike, and each fragment and top has the best place that was found, so on this face every site can act as the step's edge, and the terraces have no paths of their own. As the precursor lands, a ligand already lets go of much of its hold on the metal, so its binding includes that, and its first barriers aren't those of the whole molecule. Whether a search finds such a form is partly chance, and can make similar precursors' binding differ by over 2 eV. The precursor's carbon has no sink in the model's main runs, so any that stays shuts the face, and limits the growth by assumption. A lack of deposition by the precursor alone, or a window's upper end, is therefore no sign that it's stable. In the other limit, if its carbon can also become graphite with no barrier, which may be too easy, the precursor alone first goes on depositing at 375 °C in rev-vdW-DF2. Only bare C atoms and chains become graphite, so any other fragments can jam the face, and delay that by over 100 K.", "rev-vdW-DF2": 898.0, "optB88-vdW": 848.0}, {"member": "Ir(EtCp)(chd)", "note": "No temperature can be given in r²SCAN+rVV10. Perhaps lower in rev-vdW-DF2 and optB88-vdW. At 575 °C in r²SCAN+rVV10 the deposit rises in step with the precursor's dose, though the precursor alone deposits almost nothing. That run has only the shared steps, and may crowd the precursor's own O, N or Si differently, so either result may be false. In the model all sites are alike, and each fragment and top has the best place that was found, so on this face every site can act as the step's edge, and the terraces have no paths of their own. As the precursor lands, a ligand already lets go of much of its hold on the metal, so its binding includes that, and its first barriers aren't those of the whole molecule. Whether a search finds such a form is partly chance, and can make similar precursors' binding differ by over 2 eV. The precursor's carbon has no sink in the model's main runs, so any that stays shuts the face, and limits the growth by assumption. A lack of deposition by the precursor alone, or a window's upper end, is therefore no sign that it's stable. In the other limit, if its carbon can also become graphite with no barrier, which may be too easy, the precursor alone first goes on depositing at 50 °C in rev-vdW-DF2. Only bare C atoms and chains become graphite, so any other fragments can jam the face, and delay that by over 100 K.", "rev-vdW-DF2": 323.0, "optB88-vdW": 323.0}, {"member": "Ir(EtCp)(cod)", "note": "No temperature can be given in rev-vdW-DF2, r²SCAN+rVV10, optB88-vdW and RPBE. In the model all sites are alike, and each fragment and top has the best place that was found, so on this face every site can act as the step's edge, and the terraces have no paths of their own. As the precursor lands, a ligand already lets go of much of its hold on the metal, so its binding includes that, and its first barriers aren't those of the whole molecule. Whether a search finds such a form is partly chance, and can make similar precursors' binding differ by over 2 eV. The precursor's carbon has no sink in the model's main runs, so any that stays shuts the face, and limits the growth by assumption. A lack of deposition by the precursor alone, or a window's upper end, is therefore no sign that it's stable. In the other limit, if its carbon can also become graphite with no barrier, which may be too easy, the precursor alone first goes on depositing at 375 °C in rev-vdW-DF2. Only bare C atoms and chains become graphite, so any other fragments can jam the face, and delay that by over 100 K."}, {"member": "Ir(MeCp)(chd)", "note": "No temperature can be given in RPBE. At 475 to 500 °C in rev-vdW-DF2; 525 and 575 °C in r²SCAN+rVV10 the deposit rises in step with the precursor's dose, though the precursor alone deposits almost nothing. That run has only the shared steps, and may crowd the precursor's own O, N or Si differently, so either result may be false. In the model all sites are alike, and each fragment and top has the best place that was found, so on this face every site can act as the step's edge, and the terraces have no paths of their own. As the precursor lands, a ligand already lets go of much of its hold on the metal, so its binding includes that, and its first barriers aren't those of the whole molecule. Whether a search finds such a form is partly chance, and can make similar precursors' binding differ by over 2 eV. The precursor's carbon has no sink in the model's main runs, so any that stays shuts the face, and limits the growth by assumption. A lack of deposition by the precursor alone, or a window's upper end, is therefore no sign that it's stable. In the other limit, if its carbon can also become graphite with no barrier, which may be too easy, the precursor alone first goes on depositing at 75 °C in rev-vdW-DF2. Only bare C atoms and chains become graphite, so any other fragments can jam the face, and delay that by over 100 K.", "rev-vdW-DF2": 348.0, "r²SCAN+rVV10": 373.0, "optB88-vdW": 348.0}, {"member": "Ir(MeCp)(cod)", "note": "No temperature can be given in rev-vdW-DF2, r²SCAN+rVV10, optB88-vdW and RPBE. In the model all sites are alike, and each fragment and top has the best place that was found, so on this face every site can act as the step's edge, and the terraces have no paths of their own. As the precursor lands, a ligand already lets go of much of its hold on the metal, so its binding includes that, and its first barriers aren't those of the whole molecule. Whether a search finds such a form is partly chance, and can make similar precursors' binding differ by over 2 eV. The precursor's carbon has no sink in the model's main runs, so any that stays shuts the face, and limits the growth by assumption. A lack of deposition by the precursor alone, or a window's upper end, is therefore no sign that it's stable. In the other limit, if its carbon can also become graphite with no barrier, which may be too easy, the precursor alone first goes on depositing at 375 °C in rev-vdW-DF2. Only bare C atoms and chains become graphite, so any other fragments can jam the face, and delay that by over 100 K."}, {"member": "Ir(acac)(CO)2", "note": "No temperature can be given in RPBE. With shared crowding, 648 K. In the model all sites are alike, and each fragment and top has the best place that was found, so on this face every site can act as the step's edge, and the terraces have no paths of their own. As the precursor lands, a ligand already lets go of much of its hold on the metal, so its binding includes that, and its first barriers aren't those of the whole molecule. Whether a search finds such a form is partly chance, and can make similar precursors' binding differ by over 2 eV. The precursor's carbon has no sink in the model's main runs, so any that stays shuts the face, and limits the growth by assumption. A lack of deposition by the precursor alone, or a window's upper end, is therefore no sign that it's stable. In the other limit, if its carbon can also become graphite with no barrier, which may be too easy, the precursor alone first goes on depositing at 200 °C in rev-vdW-DF2. Only bare C atoms and chains become graphite, so any other fragments can jam the face, and delay that by over 100 K.", "rev-vdW-DF2": 898.0, "r²SCAN+rVV10": 823.0, "optB88-vdW": 523.0}, {"member": "Ir(acac)3", "note": "No temperature can be given in rev-vdW-DF2, r²SCAN+rVV10, optB88-vdW and RPBE. In the model all sites are alike, and each fragment and top has the best place that was found, so on this face every site can act as the step's edge, and the terraces have no paths of their own. The precursor's carbon has no sink in the model's main runs, so any that stays shuts the face, and limits the growth by assumption. A lack of deposition by the precursor alone, or a window's upper end, is therefore no sign that it's stable. In the other limit, if its carbon can also become graphite with no barrier, which may be too easy, the precursor alone first goes on depositing at 250 °C in rev-vdW-DF2. Only bare C atoms and chains become graphite, so any other fragments can jam the face, and delay that by over 100 K."}, {"member": "Ir(cod)Cp", "note": "No temperature can be given in rev-vdW-DF2, r²SCAN+rVV10, optB88-vdW and RPBE. In the model all sites are alike, and each fragment and top has the best place that was found, so on this face every site can act as the step's edge, and the terraces have no paths of their own. As the precursor lands, a ligand already lets go of much of its hold on the metal, so its binding includes that, and its first barriers aren't those of the whole molecule. Whether a search finds such a form is partly chance, and can make similar precursors' binding differ by over 2 eV. The precursor's carbon has no sink in the model's main runs, so any that stays shuts the face, and limits the growth by assumption. A lack of deposition by the precursor alone, or a window's upper end, is therefore no sign that it's stable. In the other limit, if its carbon can also become graphite with no barrier, which may be too easy, the precursor alone first goes on depositing at 400 °C in rev-vdW-DF2. Only bare C atoms and chains become graphite, so any other fragments can jam the face, and delay that by over 100 K."}, {"member": "Ir(hfac)(CO)2", "note": "No temperature can be given in rev-vdW-DF2, r²SCAN+rVV10, optB88-vdW and RPBE. In the model all sites are alike, and each fragment and top has the best place that was found, so on this face every site can act as the step's edge, and the terraces have no paths of their own. As the precursor lands, a ligand already lets go of much of its hold on the metal, so its binding includes that, and its first barriers aren't those of the whole molecule. Whether a search finds such a form is partly chance, and can make similar precursors' binding differ by over 2 eV. The precursor's carbon has no sink in the model's main runs, so any that stays shuts the face, and limits the growth by assumption. A lack of deposition by the precursor alone, or a window's upper end, is therefore no sign that it's stable. In the other limit, if its carbon can also become graphite with no barrier, which may be too easy, the precursor alone still stops up to 650 °C in rev-vdW-DF2. Other residues, or fragments that don't reach bare C, can still shut the face, so that is no sign of stability either."}, {"member": "IrCp(CO)2", "note": "No temperature can be given in rev-vdW-DF2, r²SCAN+rVV10 and RPBE. In the model all sites are alike, and each fragment and top has the best place that was found, so on this face every site can act as the step's edge, and the terraces have no paths of their own. As the precursor lands, a ligand already lets go of much of its hold on the metal, so its binding includes that, and its first barriers aren't those of the whole molecule. Whether a search finds such a form is partly chance, and can make similar precursors' binding differ by over 2 eV. The precursor's carbon has no sink in the model's main runs, so any that stays shuts the face, and limits the growth by assumption. A lack of deposition by the precursor alone, or a window's upper end, is therefore no sign that it's stable. In the other limit, if its carbon can also become graphite with no barrier, which may be too easy, the precursor alone first goes on depositing at 425 °C in rev-vdW-DF2. Only bare C atoms and chains become graphite, so any other fragments can jam the face, and delay that by over 100 K.", "optB88-vdW": 773.0}, {"member": "IrF6", "note": "None up to 923 K in rev-vdW-DF2, r²SCAN+rVV10, optB88-vdW and RPBE. In the model all sites are alike, and each fragment and top has the best place that was found, so on this face every site can act as the step's edge, and the terraces have no paths of their own."}]}, {"quantity": "the lowest temperature at which one dose of the precursor by itself leaves a C atom a nm² in broken ligands, in K", "methods_and_checks": ["Our own mean-field simulations of thermal ALD on one face of the film, every 25 °C from 50 to 650 °C, with rate constants from plane-wave DFT: rev-vdW-DF2's structures and vibrations, and each functional's single points. Doses are 10 Pa of the precursor for 2 s and 100 Pa of each co-reactant for 10 s. optB88-vdW is close kin to rev-vdW-DF2, and RPBE has no dispersion, which can give a molecule a false barrier to landing. The model has only the film's own surface and buries free carbon only where a quantity says so, so it can miss the decomposition that ends a real window. It assumes that by-products never return, so that an uphill cycle can run, that a dose of Si or B limits itself, and that just one layer of a compound film can react in a cycle, and mixes freely. It also assumes that H and a co-reactant's own species don't crowd the precursor's, though in DFT's layers they do. Many windows rest on that, so a note gives rev-vdW-DF2's value with shared crowding where it differs. Each cycle has its own list of steps, whose choice can change a carbon-bearing precursor's growth hundreds of times, and decide whether there is any. A full layer can jam, since a step's products need their whole size in it, which can give a false lack of growth. Growth can be very sensitive to those sizes: making one residue 7% smaller cut one cycle's a hundredfold, and giving fragments that differ only in H their own sizes, in place of one, moved some onsets by over 200 K, in several functionals alike. Growth counts as the film's where it's near its composition, the precursor doesn't go on depositing with its residues, and no one foreign solid stays favoured, with over one atom a nm² of its foreign elements on the face, through all the doses (in unlimited growth, the precursor's) of the last cycle, or of most of the last ones where they swing. One usually is after some dose, so a real film may be impure. Growth doesn't count as self-limited where a longer dose of the precursor, or of a co-reactant with Al or Zn, was found to raise the deposit steeply, to several layers. All four functionals put every checked deposition from a halide, a carbonyl or RuO4 too far uphill, by about half of its enthalpy's mean size, so a lack of growth, or etching, may be false even where they agree. This model missed our pass mark against published processes (70% of each outcome right, and temperatures within 50 K, better than guessing their median and 75% in order). So did an earlier version, whose cases guided its changes. It ran at its own doses, on flat faces, and is fitted to no case, but wasn't built blind to any. Growth counted, self-limited or not, at any temperature that the paper tried, unless one foreign solid stayed favoured. The figures are rev-vdW-DF2's. Its new cases are too few for a pass. Of 6 processes that grew the metal, it grew it in 3, but all of those are just old cases with one more dose. In 6 that grew an oxide or a nitride, it grew no metal, but nothing else either. For 7 precursors, its temperatures of decomposition were a mean 219 K from the published ones (42% of the absolute temperature; +162 K with its sign), or 120 K (23%; +40 K) if their carbon can become graphite, against 85 K for guessing their median. Many of the published ones are only upper bounds, and one is disputed. On the old cases, which are no test of the changes, it grew the metal in 19 of the 24 that did (RPBE in 4, and rev-vdW-DF2 in 2 if every adsorbate crowds every other), and wrongly in 3 of the 11 that didn't. It was off by 78 K (16%; +58 K) in 18 lowest reported temperatures of growth, against 47 K for guessing, and by 267 K (50%; +255 K) in 8 of decomposition, or 126 K (24%; +37 K) with graphite, against 86 K. Temperatures outside 50 to 650 °C count as those ends, and without graphite 9 of the 15 precursors didn't decompose below 650 °C. Most of the processes that grew the metal burn the ligands of Ru, Rh or Ir, and none confirms the model's growth from a chloride, or of a silicide or an aluminide. The model also missed our pass mark on published processes for Co, Cu, Ni, Pt, W and four nitrides, with no silicide or aluminide among them. They were listed beforehand, but the model was then changed after runs on closely related cycles, and a few weren't calculated. In rev-vdW-DF2 it grew the metal in 13 of 15 that did (7 if every adsorbate crowds every other, and 4 in RPBE), though two of those were only a Cu precursor's own decomposition. The count stayed at 13 until more of nitrogen's steps were added, which made it 14, but that came after these results had been seen, so the gain is no test. It grew the metal in just 2 of 12 more that had been set aside as poorer tests. It grew a conducting nitride in 2 of 10 that did, and only from 450 °C. Of 28 that gave an oxide, another nitride or nothing, it wrongly grew the conductor in 11 (4 with that crowding), and nothing in 14. With O₂ or O₃ as the only co-reactant, all 12 processes of Co, Cu, Ni and W really gave oxides, but it gave the metal in 7. It was off by a mean 122 K (23% of the absolute temperature; +89 K with its sign) in 11 lowest reported temperatures of growth, most of all on the nitrides, against 79 K for guessing their median. In 11 temperatures of decomposition, many only bounds and none on Cu or Ni, it was off by 264 K (51%; +264 K), or 135 K (26%; +84 K) with graphite, against 66 K. Those figures count as 650 °C the 2 that didn't grow below that, and the 7 that didn't decompose (1 with graphite)."], "members": [{"member": "Ir(C2H4)2(acac)", "note": "Perhaps lower in rev-vdW-DF2, r²SCAN+rVV10, optB88-vdW and RPBE. In the model all sites are alike, and each fragment and top has the best place that was found, so on this face every site can act as the step's edge, and the terraces have no paths of their own. The precursor's carbon has no sink in the model's main runs, so any that stays shuts the face, and limits the growth by assumption. A lack of deposition by the precursor alone, or a window's upper end, is therefore no sign that it's stable. In the other limit, if its carbon can also become graphite with no barrier, which may be too easy, the precursor alone first goes on depositing at 200 °C in rev-vdW-DF2. Only bare C atoms and chains become graphite, so any other fragments can jam the face, and delay that by over 100 K.", "rev-vdW-DF2": 323.0, "r²SCAN+rVV10": 323.0, "optB88-vdW": 323.0, "RPBE": 323.0}, {"member": "Ir(C2H4)2Cp", "note": "Perhaps lower in rev-vdW-DF2, r²SCAN+rVV10, optB88-vdW and RPBE. In the model all sites are alike, and each fragment and top has the best place that was found, so on this face every site can act as the step's edge, and the terraces have no paths of their own. As the precursor lands, a ligand already lets go of much of its hold on the metal, so its binding includes that, and its first barriers aren't those of the whole molecule. Whether a search finds such a form is partly chance, and can make similar precursors' binding differ by over 2 eV. The precursor's carbon has no sink in the model's main runs, so any that stays shuts the face, and limits the growth by assumption. A lack of deposition by the precursor alone, or a window's upper end, is therefore no sign that it's stable. In the other limit, if its carbon can also become graphite with no barrier, which may be too easy, the precursor alone first goes on depositing at 400 °C in rev-vdW-DF2. Only bare C atoms and chains become graphite, so any other fragments can jam the face, and delay that by over 100 K.", "rev-vdW-DF2": 323.0, "r²SCAN+rVV10": 323.0, "optB88-vdW": 323.0, "RPBE": 323.0}, {"member": "Ir(CH2CHCH2)(CO)3", "note": "Perhaps lower in RPBE. With shared crowding, 323 K. In the model all sites are alike, and each fragment and top has the best place that was found, so on this face every site can act as the step's edge, and the terraces have no paths of their own. As the precursor lands, a ligand already lets go of much of its hold on the metal, so its binding includes that, and its first barriers aren't those of the whole molecule. Whether a search finds such a form is partly chance, and can make similar precursors' binding differ by over 2 eV. The precursor's carbon has no sink in the model's main runs, so any that stays shuts the face, and limits the growth by assumption. A lack of deposition by the precursor alone, or a window's upper end, is therefore no sign that it's stable. In the other limit, if its carbon can also become graphite with no barrier, which may be too easy, the precursor alone first goes on depositing at 50 °C in rev-vdW-DF2. Only bare C atoms and chains become graphite, so any other fragments can jam the face, and delay that by over 100 K.", "rev-vdW-DF2": 373.0, "r²SCAN+rVV10": 348.0, "optB88-vdW": 398.0, "RPBE": 323.0}, {"member": "Ir(CH2CHCH2)3", "note": "Perhaps lower in rev-vdW-DF2, r²SCAN+rVV10, optB88-vdW and RPBE. In the model all sites are alike, and each fragment and top has the best place that was found, so on this face every site can act as the step's edge, and the terraces have no paths of their own. As the precursor lands, a ligand already lets go of much of its hold on the metal, so its binding includes that, and its first barriers aren't those of the whole molecule. Whether a search finds such a form is partly chance, and can make similar precursors' binding differ by over 2 eV. The precursor's carbon has no sink in the model's main runs, so any that stays shuts the face, and limits the growth by assumption. A lack of deposition by the precursor alone, or a window's upper end, is therefore no sign that it's stable. In the other limit, if its carbon can also become graphite with no barrier, which may be too easy, the precursor alone first goes on depositing at 50 °C in rev-vdW-DF2. Only bare C atoms and chains become graphite, so any other fragments can jam the face, and delay that by over 100 K.", "rev-vdW-DF2": 323.0, "r²SCAN+rVV10": 323.0, "optB88-vdW": 323.0, "RPBE": 323.0}, {"member": "Ir(CH2CHCHCH2)Cp", "note": "Perhaps lower in rev-vdW-DF2, r²SCAN+rVV10, optB88-vdW and RPBE. In the model all sites are alike, and each fragment and top has the best place that was found, so on this face every site can act as the step's edge, and the terraces have no paths of their own. As the precursor lands, a ligand already lets go of much of its hold on the metal, so its binding includes that, and its first barriers aren't those of the whole molecule. Whether a search finds such a form is partly chance, and can make similar precursors' binding differ by over 2 eV. The precursor's carbon has no sink in the model's main runs, so any that stays shuts the face, and limits the growth by assumption. A lack of deposition by the precursor alone, or a window's upper end, is therefore no sign that it's stable. In the other limit, if its carbon can also become graphite with no barrier, which may be too easy, the precursor alone first goes on depositing at 375 °C in rev-vdW-DF2. Only bare C atoms and chains become graphite, so any other fragments can jam the face, and delay that by over 100 K.", "rev-vdW-DF2": 323.0, "r²SCAN+rVV10": 323.0, "optB88-vdW": 323.0, "RPBE": 323.0}, {"member": "Ir(EtCp)(chd)", "note": "Perhaps lower in rev-vdW-DF2, r²SCAN+rVV10, optB88-vdW and RPBE. At 575 °C in r²SCAN+rVV10 the deposit rises in step with the precursor's dose, though the precursor alone deposits almost nothing. That run has only the shared steps, and may crowd the precursor's own O, N or Si differently, so either result may be false. In the model all sites are alike, and each fragment and top has the best place that was found, so on this face every site can act as the step's edge, and the terraces have no paths of their own. As the precursor lands, a ligand already lets go of much of its hold on the metal, so its binding includes that, and its first barriers aren't those of the whole molecule. Whether a search finds such a form is partly chance, and can make similar precursors' binding differ by over 2 eV. The precursor's carbon has no sink in the model's main runs, so any that stays shuts the face, and limits the growth by assumption. A lack of deposition by the precursor alone, or a window's upper end, is therefore no sign that it's stable. In the other limit, if its carbon can also become graphite with no barrier, which may be too easy, the precursor alone first goes on depositing at 50 °C in rev-vdW-DF2. Only bare C atoms and chains become graphite, so any other fragments can jam the face, and delay that by over 100 K.", "rev-vdW-DF2": 323.0, "r²SCAN+rVV10": 323.0, "optB88-vdW": 323.0, "RPBE": 323.0}, {"member": "Ir(EtCp)(cod)", "note": "Perhaps lower in rev-vdW-DF2, r²SCAN+rVV10, optB88-vdW and RPBE. In the model all sites are alike, and each fragment and top has the best place that was found, so on this face every site can act as the step's edge, and the terraces have no paths of their own. As the precursor lands, a ligand already lets go of much of its hold on the metal, so its binding includes that, and its first barriers aren't those of the whole molecule. Whether a search finds such a form is partly chance, and can make similar precursors' binding differ by over 2 eV. The precursor's carbon has no sink in the model's main runs, so any that stays shuts the face, and limits the growth by assumption. A lack of deposition by the precursor alone, or a window's upper end, is therefore no sign that it's stable. In the other limit, if its carbon can also become graphite with no barrier, which may be too easy, the precursor alone first goes on depositing at 375 °C in rev-vdW-DF2. Only bare C atoms and chains become graphite, so any other fragments can jam the face, and delay that by over 100 K.", "rev-vdW-DF2": 323.0, "r²SCAN+rVV10": 323.0, "optB88-vdW": 323.0, "RPBE": 323.0}, {"member": "Ir(MeCp)(chd)", "note": "Perhaps lower in rev-vdW-DF2, r²SCAN+rVV10, optB88-vdW and RPBE. At 475 to 500 °C in rev-vdW-DF2; 525 and 575 °C in r²SCAN+rVV10 the deposit rises in step with the precursor's dose, though the precursor alone deposits almost nothing. That run has only the shared steps, and may crowd the precursor's own O, N or Si differently, so either result may be false. In the model all sites are alike, and each fragment and top has the best place that was found, so on this face every site can act as the step's edge, and the terraces have no paths of their own. As the precursor lands, a ligand already lets go of much of its hold on the metal, so its binding includes that, and its first barriers aren't those of the whole molecule. Whether a search finds such a form is partly chance, and can make similar precursors' binding differ by over 2 eV. The precursor's carbon has no sink in the model's main runs, so any that stays shuts the face, and limits the growth by assumption. A lack of deposition by the precursor alone, or a window's upper end, is therefore no sign that it's stable. In the other limit, if its carbon can also become graphite with no barrier, which may be too easy, the precursor alone first goes on depositing at 75 °C in rev-vdW-DF2. Only bare C atoms and chains become graphite, so any other fragments can jam the face, and delay that by over 100 K.", "rev-vdW-DF2": 323.0, "r²SCAN+rVV10": 323.0, "optB88-vdW": 323.0, "RPBE": 323.0}, {"member": "Ir(MeCp)(cod)", "note": "Perhaps lower in rev-vdW-DF2, r²SCAN+rVV10, optB88-vdW and RPBE. In the model all sites are alike, and each fragment and top has the best place that was found, so on this face every site can act as the step's edge, and the terraces have no paths of their own. As the precursor lands, a ligand already lets go of much of its hold on the metal, so its binding includes that, and its first barriers aren't those of the whole molecule. Whether a search finds such a form is partly chance, and can make similar precursors' binding differ by over 2 eV. The precursor's carbon has no sink in the model's main runs, so any that stays shuts the face, and limits the growth by assumption. A lack of deposition by the precursor alone, or a window's upper end, is therefore no sign that it's stable. In the other limit, if its carbon can also become graphite with no barrier, which may be too easy, the precursor alone first goes on depositing at 375 °C in rev-vdW-DF2. Only bare C atoms and chains become graphite, so any other fragments can jam the face, and delay that by over 100 K.", "rev-vdW-DF2": 323.0, "r²SCAN+rVV10": 323.0, "optB88-vdW": 323.0, "RPBE": 323.0}, {"member": "Ir(acac)(CO)2", "note": "Perhaps lower in rev-vdW-DF2, r²SCAN+rVV10, optB88-vdW and RPBE. In the model all sites are alike, and each fragment and top has the best place that was found, so on this face every site can act as the step's edge, and the terraces have no paths of their own. As the precursor lands, a ligand already lets go of much of its hold on the metal, so its binding includes that, and its first barriers aren't those of the whole molecule. Whether a search finds such a form is partly chance, and can make similar precursors' binding differ by over 2 eV. The precursor's carbon has no sink in the model's main runs, so any that stays shuts the face, and limits the growth by assumption. A lack of deposition by the precursor alone, or a window's upper end, is therefore no sign that it's stable. In the other limit, if its carbon can also become graphite with no barrier, which may be too easy, the precursor alone first goes on depositing at 200 °C in rev-vdW-DF2. Only bare C atoms and chains become graphite, so any other fragments can jam the face, and delay that by over 100 K.", "rev-vdW-DF2": 323.0, "r²SCAN+rVV10": 323.0, "optB88-vdW": 323.0, "RPBE": 323.0}, {"member": "Ir(acac)3", "note": "None up to 923 K in RPBE. Perhaps lower in rev-vdW-DF2, r²SCAN+rVV10 and optB88-vdW. In the model all sites are alike, and each fragment and top has the best place that was found, so on this face every site can act as the step's edge, and the terraces have no paths of their own. The precursor's carbon has no sink in the model's main runs, so any that stays shuts the face, and limits the growth by assumption. A lack of deposition by the precursor alone, or a window's upper end, is therefore no sign that it's stable. In the other limit, if its carbon can also become graphite with no barrier, which may be too easy, the precursor alone first goes on depositing at 250 °C in rev-vdW-DF2. Only bare C atoms and chains become graphite, so any other fragments can jam the face, and delay that by over 100 K.", "rev-vdW-DF2": 323.0, "r²SCAN+rVV10": 323.0, "optB88-vdW": 323.0}, {"member": "Ir(cod)Cp", "note": "Perhaps lower in rev-vdW-DF2, r²SCAN+rVV10, optB88-vdW and RPBE. In the model all sites are alike, and each fragment and top has the best place that was found, so on this face every site can act as the step's edge, and the terraces have no paths of their own. As the precursor lands, a ligand already lets go of much of its hold on the metal, so its binding includes that, and its first barriers aren't those of the whole molecule. Whether a search finds such a form is partly chance, and can make similar precursors' binding differ by over 2 eV. The precursor's carbon has no sink in the model's main runs, so any that stays shuts the face, and limits the growth by assumption. A lack of deposition by the precursor alone, or a window's upper end, is therefore no sign that it's stable. In the other limit, if its carbon can also become graphite with no barrier, which may be too easy, the precursor alone first goes on depositing at 400 °C in rev-vdW-DF2. Only bare C atoms and chains become graphite, so any other fragments can jam the face, and delay that by over 100 K.", "rev-vdW-DF2": 323.0, "r²SCAN+rVV10": 323.0, "optB88-vdW": 323.0, "RPBE": 323.0}, {"member": "Ir(hfac)(CO)2", "note": "Perhaps lower in rev-vdW-DF2, r²SCAN+rVV10, optB88-vdW and RPBE. In the model all sites are alike, and each fragment and top has the best place that was found, so on this face every site can act as the step's edge, and the terraces have no paths of their own. As the precursor lands, a ligand already lets go of much of its hold on the metal, so its binding includes that, and its first barriers aren't those of the whole molecule. Whether a search finds such a form is partly chance, and can make similar precursors' binding differ by over 2 eV. The precursor's carbon has no sink in the model's main runs, so any that stays shuts the face, and limits the growth by assumption. A lack of deposition by the precursor alone, or a window's upper end, is therefore no sign that it's stable. In the other limit, if its carbon can also become graphite with no barrier, which may be too easy, the precursor alone still stops up to 650 °C in rev-vdW-DF2. Other residues, or fragments that don't reach bare C, can still shut the face, so that is no sign of stability either.", "rev-vdW-DF2": 323.0, "r²SCAN+rVV10": 323.0, "optB88-vdW": 323.0, "RPBE": 323.0}, {"member": "IrCp(CO)2", "note": "Perhaps lower in rev-vdW-DF2, r²SCAN+rVV10, optB88-vdW and RPBE. In the model all sites are alike, and each fragment and top has the best place that was found, so on this face every site can act as the step's edge, and the terraces have no paths of their own. As the precursor lands, a ligand already lets go of much of its hold on the metal, so its binding includes that, and its first barriers aren't those of the whole molecule. Whether a search finds such a form is partly chance, and can make similar precursors' binding differ by over 2 eV. The precursor's carbon has no sink in the model's main runs, so any that stays shuts the face, and limits the growth by assumption. A lack of deposition by the precursor alone, or a window's upper end, is therefore no sign that it's stable. In the other limit, if its carbon can also become graphite with no barrier, which may be too easy, the precursor alone first goes on depositing at 425 °C in rev-vdW-DF2. Only bare C atoms and chains become graphite, so any other fragments can jam the face, and delay that by over 100 K.", "rev-vdW-DF2": 323.0, "r²SCAN+rVV10": 323.0, "optB88-vdW": 323.0, "RPBE": 323.0}], "agreement": {"margin": 25.0, "all methods but RPBE": {"on_each_member's_sign": {"agree": 14, "disagree": 0}, "on_each_pair's_order": {"agree": 0, "disagree": 0, "too_close_to_tell": 91}}, "all methods": {"on_each_member's_sign": {"agree": 14, "disagree": 0}, "on_each_pair's_order": {"agree": 0, "disagree": 0, "too_close_to_tell": 91}}, "r²SCAN+rVV10 against rev-vdW-DF2": {"on_each_member's_sign": {"agree": 14, "disagree": 0}, "on_each_pair's_order": {"agree": 0, "disagree": 0, "too_close_to_tell": 91}, "mean_difference": -1.79, "mean_absolute_difference_as_percent_of_the_mean_size": 0.5, "mean_absolute_difference_in_changes_between_members_as_percent_of_their_mean_size": null}, "optB88-vdW against rev-vdW-DF2": {"on_each_member's_sign": {"agree": 14, "disagree": 0}, "on_each_pair's_order": {"agree": 13, "disagree": 0, "too_close_to_tell": 78}, "mean_difference": 1.79, "mean_absolute_difference_as_percent_of_the_mean_size": 0.5, "mean_absolute_difference_in_changes_between_members_as_percent_of_their_mean_size": null}, "RPBE against rev-vdW-DF2": {"on_each_member's_sign": {"agree": 13, "disagree": 0}, "on_each_pair's_order": {"agree": 0, "disagree": 0, "too_close_to_tell": 78}, "mean_difference": -3.85, "mean_absolute_difference_as_percent_of_the_mean_size": 1.2, "mean_absolute_difference_in_changes_between_members_as_percent_of_their_mean_size": null}}}, {"quantity": "the lowest temperature at which the precursor by itself goes on depositing if its carbon can also become graphite with no barrier, in K", "methods_and_checks": ["Our own mean-field simulations of thermal ALD on one face of the film, every 25 °C from 50 to 650 °C, with rate constants from plane-wave DFT: rev-vdW-DF2's structures and vibrations, and each functional's single points. Doses are 10 Pa of the precursor for 2 s and 100 Pa of each co-reactant for 10 s. optB88-vdW is close kin to rev-vdW-DF2, and RPBE has no dispersion, which can give a molecule a false barrier to landing. The model has only the film's own surface and buries free carbon only where a quantity says so, so it can miss the decomposition that ends a real window. It assumes that by-products never return, so that an uphill cycle can run, that a dose of Si or B limits itself, and that just one layer of a compound film can react in a cycle, and mixes freely. It also assumes that H and a co-reactant's own species don't crowd the precursor's, though in DFT's layers they do. Many windows rest on that, so a note gives rev-vdW-DF2's value with shared crowding where it differs. Each cycle has its own list of steps, whose choice can change a carbon-bearing precursor's growth hundreds of times, and decide whether there is any. A full layer can jam, since a step's products need their whole size in it, which can give a false lack of growth. Growth can be very sensitive to those sizes: making one residue 7% smaller cut one cycle's a hundredfold, and giving fragments that differ only in H their own sizes, in place of one, moved some onsets by over 200 K, in several functionals alike. Growth counts as the film's where it's near its composition, the precursor doesn't go on depositing with its residues, and no one foreign solid stays favoured, with over one atom a nm² of its foreign elements on the face, through all the doses (in unlimited growth, the precursor's) of the last cycle, or of most of the last ones where they swing. One usually is after some dose, so a real film may be impure. Growth doesn't count as self-limited where a longer dose of the precursor, or of a co-reactant with Al or Zn, was found to raise the deposit steeply, to several layers. All four functionals put every checked deposition from a halide, a carbonyl or RuO4 too far uphill, by about half of its enthalpy's mean size, so a lack of growth, or etching, may be false even where they agree. This model missed our pass mark against published processes (70% of each outcome right, and temperatures within 50 K, better than guessing their median and 75% in order). So did an earlier version, whose cases guided its changes. It ran at its own doses, on flat faces, and is fitted to no case, but wasn't built blind to any. Growth counted, self-limited or not, at any temperature that the paper tried, unless one foreign solid stayed favoured. The figures are rev-vdW-DF2's. Its new cases are too few for a pass. Of 6 processes that grew the metal, it grew it in 3, but all of those are just old cases with one more dose. In 6 that grew an oxide or a nitride, it grew no metal, but nothing else either. For 7 precursors, its temperatures of decomposition were a mean 219 K from the published ones (42% of the absolute temperature; +162 K with its sign), or 120 K (23%; +40 K) if their carbon can become graphite, against 85 K for guessing their median. Many of the published ones are only upper bounds, and one is disputed. On the old cases, which are no test of the changes, it grew the metal in 19 of the 24 that did (RPBE in 4, and rev-vdW-DF2 in 2 if every adsorbate crowds every other), and wrongly in 3 of the 11 that didn't. It was off by 78 K (16%; +58 K) in 18 lowest reported temperatures of growth, against 47 K for guessing, and by 267 K (50%; +255 K) in 8 of decomposition, or 126 K (24%; +37 K) with graphite, against 86 K. Temperatures outside 50 to 650 °C count as those ends, and without graphite 9 of the 15 precursors didn't decompose below 650 °C. Most of the processes that grew the metal burn the ligands of Ru, Rh or Ir, and none confirms the model's growth from a chloride, or of a silicide or an aluminide. The model also missed our pass mark on published processes for Co, Cu, Ni, Pt, W and four nitrides, with no silicide or aluminide among them. They were listed beforehand, but the model was then changed after runs on closely related cycles, and a few weren't calculated. In rev-vdW-DF2 it grew the metal in 13 of 15 that did (7 if every adsorbate crowds every other, and 4 in RPBE), though two of those were only a Cu precursor's own decomposition. The count stayed at 13 until more of nitrogen's steps were added, which made it 14, but that came after these results had been seen, so the gain is no test. It grew the metal in just 2 of 12 more that had been set aside as poorer tests. It grew a conducting nitride in 2 of 10 that did, and only from 450 °C. Of 28 that gave an oxide, another nitride or nothing, it wrongly grew the conductor in 11 (4 with that crowding), and nothing in 14. With O₂ or O₃ as the only co-reactant, all 12 processes of Co, Cu, Ni and W really gave oxides, but it gave the metal in 7. It was off by a mean 122 K (23% of the absolute temperature; +89 K with its sign) in 11 lowest reported temperatures of growth, most of all on the nitrides, against 79 K for guessing their median. In 11 temperatures of decomposition, many only bounds and none on Cu or Ni, it was off by 264 K (51%; +264 K), or 135 K (26%; +84 K) with graphite, against 66 K. Those figures count as 650 °C the 2 that didn't grow below that, and the 7 that didn't decompose (1 with graphite)."], "members": [{"member": "Ir(C2H4)2(acac)", "note": "In the model all sites are alike, and each fragment and top has the best place that was found, so on this face every site can act as the step's edge, and the terraces have no paths of their own. The precursor's carbon has no sink in the model's main runs, so any that stays shuts the face, and limits the growth by assumption. A lack of deposition by the precursor alone, or a window's upper end, is therefore no sign that it's stable. In the other limit, if its carbon can also become graphite with no barrier, which may be too easy, the precursor alone first goes on depositing at 200 °C in rev-vdW-DF2. Only bare C atoms and chains become graphite, so any other fragments can jam the face, and delay that by over 100 K.", "rev-vdW-DF2": 473.0, "r²SCAN+rVV10": 498.0, "optB88-vdW": 498.0, "RPBE": 573.0}, {"member": "Ir(C2H4)2Cp", "note": "Perhaps lower in r²SCAN+rVV10. In the model all sites are alike, and each fragment and top has the best place that was found, so on this face every site can act as the step's edge, and the terraces have no paths of their own. As the precursor lands, a ligand already lets go of much of its hold on the metal, so its binding includes that, and its first barriers aren't those of the whole molecule. Whether a search finds such a form is partly chance, and can make similar precursors' binding differ by over 2 eV. The precursor's carbon has no sink in the model's main runs, so any that stays shuts the face, and limits the growth by assumption. A lack of deposition by the precursor alone, or a window's upper end, is therefore no sign that it's stable. In the other limit, if its carbon can also become graphite with no barrier, which may be too easy, the precursor alone first goes on depositing at 400 °C in rev-vdW-DF2. Only bare C atoms and chains become graphite, so any other fragments can jam the face, and delay that by over 100 K.", "rev-vdW-DF2": 673.0, "r²SCAN+rVV10": 323.0, "optB88-vdW": 673.0, "RPBE": 623.0}, {"member": "Ir(CH2CHCH2)(CO)3", "note": "Perhaps lower in rev-vdW-DF2 and optB88-vdW. With shared crowding, 348 K. In the model all sites are alike, and each fragment and top has the best place that was found, so on this face every site can act as the step's edge, and the terraces have no paths of their own. As the precursor lands, a ligand already lets go of much of its hold on the metal, so its binding includes that, and its first barriers aren't those of the whole molecule. Whether a search finds such a form is partly chance, and can make similar precursors' binding differ by over 2 eV. The precursor's carbon has no sink in the model's main runs, so any that stays shuts the face, and limits the growth by assumption. A lack of deposition by the precursor alone, or a window's upper end, is therefore no sign that it's stable. In the other limit, if its carbon can also become graphite with no barrier, which may be too easy, the precursor alone first goes on depositing at 50 °C in rev-vdW-DF2. Only bare C atoms and chains become graphite, so any other fragments can jam the face, and delay that by over 100 K.", "rev-vdW-DF2": 323.0, "r²SCAN+rVV10": 348.0, "optB88-vdW": 323.0, "RPBE": 498.0}, {"member": "Ir(CH2CHCH2)3", "note": "Perhaps lower in rev-vdW-DF2, r²SCAN+rVV10 and optB88-vdW. In the model all sites are alike, and each fragment and top has the best place that was found, so on this face every site can act as the step's edge, and the terraces have no paths of their own. As the precursor lands, a ligand already lets go of much of its hold on the metal, so its binding includes that, and its first barriers aren't those of the whole molecule. Whether a search finds such a form is partly chance, and can make similar precursors' binding differ by over 2 eV. The precursor's carbon has no sink in the model's main runs, so any that stays shuts the face, and limits the growth by assumption. A lack of deposition by the precursor alone, or a window's upper end, is therefore no sign that it's stable. In the other limit, if its carbon can also become graphite with no barrier, which may be too easy, the precursor alone first goes on depositing at 50 °C in rev-vdW-DF2. Only bare C atoms and chains become graphite, so any other fragments can jam the face, and delay that by over 100 K.", "rev-vdW-DF2": 323.0, "r²SCAN+rVV10": 323.0, "optB88-vdW": 323.0, "RPBE": 523.0}, {"member": "Ir(CH2CHCHCH2)Cp", "note": "In the model all sites are alike, and each fragment and top has the best place that was found, so on this face every site can act as the step's edge, and the terraces have no paths of their own. As the precursor lands, a ligand already lets go of much of its hold on the metal, so its binding includes that, and its first barriers aren't those of the whole molecule. Whether a search finds such a form is partly chance, and can make similar precursors' binding differ by over 2 eV. The precursor's carbon has no sink in the model's main runs, so any that stays shuts the face, and limits the growth by assumption. A lack of deposition by the precursor alone, or a window's upper end, is therefore no sign that it's stable. In the other limit, if its carbon can also become graphite with no barrier, which may be too easy, the precursor alone first goes on depositing at 375 °C in rev-vdW-DF2. Only bare C atoms and chains become graphite, so any other fragments can jam the face, and delay that by over 100 K.", "rev-vdW-DF2": 648.0, "r²SCAN+rVV10": 673.0, "optB88-vdW": 623.0, "RPBE": 548.0}, {"member": "Ir(EtCp)(chd)", "note": "Perhaps lower in rev-vdW-DF2 and optB88-vdW. At 575 °C in r²SCAN+rVV10 the deposit rises in step with the precursor's dose, though the precursor alone deposits almost nothing. That run has only the shared steps, and may crowd the precursor's own O, N or Si differently, so either result may be false. In the model all sites are alike, and each fragment and top has the best place that was found, so on this face every site can act as the step's edge, and the terraces have no paths of their own. As the precursor lands, a ligand already lets go of much of its hold on the metal, so its binding includes that, and its first barriers aren't those of the whole molecule. Whether a search finds such a form is partly chance, and can make similar precursors' binding differ by over 2 eV. The precursor's carbon has no sink in the model's main runs, so any that stays shuts the face, and limits the growth by assumption. A lack of deposition by the precursor alone, or a window's upper end, is therefore no sign that it's stable. In the other limit, if its carbon can also become graphite with no barrier, which may be too easy, the precursor alone first goes on depositing at 50 °C in rev-vdW-DF2. Only bare C atoms and chains become graphite, so any other fragments can jam the face, and delay that by over 100 K.", "rev-vdW-DF2": 323.0, "r²SCAN+rVV10": 748.0, "optB88-vdW": 323.0, "RPBE": 398.0}, {"member": "Ir(EtCp)(cod)", "note": "In the model all sites are alike, and each fragment and top has the best place that was found, so on this face every site can act as the step's edge, and the terraces have no paths of their own. As the precursor lands, a ligand already lets go of much of its hold on the metal, so its binding includes that, and its first barriers aren't those of the whole molecule. Whether a search finds such a form is partly chance, and can make similar precursors' binding differ by over 2 eV. The precursor's carbon has no sink in the model's main runs, so any that stays shuts the face, and limits the growth by assumption. A lack of deposition by the precursor alone, or a window's upper end, is therefore no sign that it's stable. In the other limit, if its carbon can also become graphite with no barrier, which may be too easy, the precursor alone first goes on depositing at 375 °C in rev-vdW-DF2. Only bare C atoms and chains become graphite, so any other fragments can jam the face, and delay that by over 100 K.", "rev-vdW-DF2": 648.0, "r²SCAN+rVV10": 673.0, "optB88-vdW": 673.0, "RPBE": 673.0}, {"member": "Ir(MeCp)(chd)", "note": "At 475 to 500 °C in rev-vdW-DF2; 525 and 575 °C in r²SCAN+rVV10 the deposit rises in step with the precursor's dose, though the precursor alone deposits almost nothing. That run has only the shared steps, and may crowd the precursor's own O, N or Si differently, so either result may be false. In the model all sites are alike, and each fragment and top has the best place that was found, so on this face every site can act as the step's edge, and the terraces have no paths of their own. As the precursor lands, a ligand already lets go of much of its hold on the metal, so its binding includes that, and its first barriers aren't those of the whole molecule. Whether a search finds such a form is partly chance, and can make similar precursors' binding differ by over 2 eV. The precursor's carbon has no sink in the model's main runs, so any that stays shuts the face, and limits the growth by assumption. A lack of deposition by the precursor alone, or a window's upper end, is therefore no sign that it's stable. In the other limit, if its carbon can also become graphite with no barrier, which may be too easy, the precursor alone first goes on depositing at 75 °C in rev-vdW-DF2. Only bare C atoms and chains become graphite, so any other fragments can jam the face, and delay that by over 100 K.", "rev-vdW-DF2": 348.0, "r²SCAN+rVV10": 373.0, "optB88-vdW": 348.0, "RPBE": 498.0}, {"member": "Ir(MeCp)(cod)", "note": "In the model all sites are alike, and each fragment and top has the best place that was found, so on this face every site can act as the step's edge, and the terraces have no paths of their own. As the precursor lands, a ligand already lets go of much of its hold on the metal, so its binding includes that, and its first barriers aren't those of the whole molecule. Whether a search finds such a form is partly chance, and can make similar precursors' binding differ by over 2 eV. The precursor's carbon has no sink in the model's main runs, so any that stays shuts the face, and limits the growth by assumption. A lack of deposition by the precursor alone, or a window's upper end, is therefore no sign that it's stable. In the other limit, if its carbon can also become graphite with no barrier, which may be too easy, the precursor alone first goes on depositing at 375 °C in rev-vdW-DF2. Only bare C atoms and chains become graphite, so any other fragments can jam the face, and delay that by over 100 K.", "rev-vdW-DF2": 648.0, "r²SCAN+rVV10": 673.0, "optB88-vdW": 648.0, "RPBE": 548.0}, {"member": "Ir(acac)(CO)2", "note": "In the model all sites are alike, and each fragment and top has the best place that was found, so on this face every site can act as the step's edge, and the terraces have no paths of their own. As the precursor lands, a ligand already lets go of much of its hold on the metal, so its binding includes that, and its first barriers aren't those of the whole molecule. Whether a search finds such a form is partly chance, and can make similar precursors' binding differ by over 2 eV. The precursor's carbon has no sink in the model's main runs, so any that stays shuts the face, and limits the growth by assumption. A lack of deposition by the precursor alone, or a window's upper end, is therefore no sign that it's stable. In the other limit, if its carbon can also become graphite with no barrier, which may be too easy, the precursor alone first goes on depositing at 200 °C in rev-vdW-DF2. Only bare C atoms and chains become graphite, so any other fragments can jam the face, and delay that by over 100 K.", "rev-vdW-DF2": 473.0, "r²SCAN+rVV10": 498.0, "optB88-vdW": 498.0, "RPBE": 448.0}, {"member": "Ir(acac)3", "note": "No temperature can be given in RPBE. In the model all sites are alike, and each fragment and top has the best place that was found, so on this face every site can act as the step's edge, and the terraces have no paths of their own. The precursor's carbon has no sink in the model's main runs, so any that stays shuts the face, and limits the growth by assumption. A lack of deposition by the precursor alone, or a window's upper end, is therefore no sign that it's stable. In the other limit, if its carbon can also become graphite with no barrier, which may be too easy, the precursor alone first goes on depositing at 250 °C in rev-vdW-DF2. Only bare C atoms and chains become graphite, so any other fragments can jam the face, and delay that by over 100 K.", "rev-vdW-DF2": 523.0, "r²SCAN+rVV10": 548.0, "optB88-vdW": 498.0}, {"member": "Ir(cod)Cp", "note": "With shared crowding, 648 K. In the model all sites are alike, and each fragment and top has the best place that was found, so on this face every site can act as the step's edge, and the terraces have no paths of their own. As the precursor lands, a ligand already lets go of much of its hold on the metal, so its binding includes that, and its first barriers aren't those of the whole molecule. Whether a search finds such a form is partly chance, and can make similar precursors' binding differ by over 2 eV. The precursor's carbon has no sink in the model's main runs, so any that stays shuts the face, and limits the growth by assumption. A lack of deposition by the precursor alone, or a window's upper end, is therefore no sign that it's stable. In the other limit, if its carbon can also become graphite with no barrier, which may be too easy, the precursor alone first goes on depositing at 400 °C in rev-vdW-DF2. Only bare C atoms and chains become graphite, so any other fragments can jam the face, and delay that by over 100 K.", "rev-vdW-DF2": 673.0, "r²SCAN+rVV10": 673.0, "optB88-vdW": 673.0, "RPBE": 573.0}, {"member": "Ir(hfac)(CO)2", "note": "No temperature can be given in rev-vdW-DF2, optB88-vdW and RPBE. In the model all sites are alike, and each fragment and top has the best place that was found, so on this face every site can act as the step's edge, and the terraces have no paths of their own. As the precursor lands, a ligand already lets go of much of its hold on the metal, so its binding includes that, and its first barriers aren't those of the whole molecule. Whether a search finds such a form is partly chance, and can make similar precursors' binding differ by over 2 eV. The precursor's carbon has no sink in the model's main runs, so any that stays shuts the face, and limits the growth by assumption. A lack of deposition by the precursor alone, or a window's upper end, is therefore no sign that it's stable. In the other limit, if its carbon can also become graphite with no barrier, which may be too easy, the precursor alone still stops up to 650 °C in rev-vdW-DF2. Other residues, or fragments that don't reach bare C, can still shut the face, so that is no sign of stability either.", "r²SCAN+rVV10": 923.0}, {"member": "IrCp(CO)2", "note": "In the model all sites are alike, and each fragment and top has the best place that was found, so on this face every site can act as the step's edge, and the terraces have no paths of their own. As the precursor lands, a ligand already lets go of much of its hold on the metal, so its binding includes that, and its first barriers aren't those of the whole molecule. Whether a search finds such a form is partly chance, and can make similar precursors' binding differ by over 2 eV. The precursor's carbon has no sink in the model's main runs, so any that stays shuts the face, and limits the growth by assumption. A lack of deposition by the precursor alone, or a window's upper end, is therefore no sign that it's stable. In the other limit, if its carbon can also become graphite with no barrier, which may be too easy, the precursor alone first goes on depositing at 425 °C in rev-vdW-DF2. Only bare C atoms and chains become graphite, so any other fragments can jam the face, and delay that by over 100 K.", "rev-vdW-DF2": 698.0, "r²SCAN+rVV10": 698.0, "optB88-vdW": 698.0, "RPBE": 648.0}], "agreement": {"margin": 25.0, "all methods but RPBE": {"on_each_member's_sign": {"agree": 13, "disagree": 0}, "on_each_pair's_order": {"agree": 39, "disagree": 14, "too_close_to_tell": 25}}, "all methods": {"on_each_member's_sign": {"agree": 13, "disagree": 0}, "on_each_pair's_order": {"agree": 31, "disagree": 22, "too_close_to_tell": 25}}, "rev-vdW-DF2 against r²SCAN+rVV10": {"on_each_member's_sign": {"agree": 13, "disagree": 0}, "on_each_pair's_order": {"agree": 41, "disagree": 13, "too_close_to_tell": 24}, "mean_difference": -21.2, "mean_absolute_difference_as_percent_of_the_mean_size": 13.8, "mean_absolute_difference_in_changes_between_members_as_percent_of_their_mean_size": 69.2}, "optB88-vdW against r²SCAN+rVV10": {"on_each_member's_sign": {"agree": 13, "disagree": 0}, "on_each_pair's_order": {"agree": 39, "disagree": 14, "too_close_to_tell": 25}, "mean_difference": -19.2, "mean_absolute_difference_as_percent_of_the_mean_size": 13.5, "mean_absolute_difference_in_changes_between_members_as_percent_of_their_mean_size": 73.4}, "RPBE against r²SCAN+rVV10": {"on_each_member's_sign": {"agree": 12, "disagree": 0}, "on_each_pair's_order": {"agree": 24, "disagree": 20, "too_close_to_tell": 22}, "mean_difference": 4.17, "mean_absolute_difference_as_percent_of_the_mean_size": 25.4, "mean_absolute_difference_in_changes_between_members_as_percent_of_their_mean_size": 108.2}}}, {"quantity": "the width of the film's window of self-limited growth up to 400 °C, in K (25 for each temperature in it)", "methods_and_checks": ["Our own mean-field simulations of thermal ALD on one face of the film, every 25 °C from 50 to 650 °C, with rate constants from plane-wave DFT: rev-vdW-DF2's structures and vibrations, and each functional's single points. Doses are 10 Pa of the precursor for 2 s and 100 Pa of each co-reactant for 10 s. optB88-vdW is close kin to rev-vdW-DF2, and RPBE has no dispersion, which can give a molecule a false barrier to landing. The model has only the film's own surface and buries free carbon only where a quantity says so, so it can miss the decomposition that ends a real window. It assumes that by-products never return, so that an uphill cycle can run, that a dose of Si or B limits itself, and that just one layer of a compound film can react in a cycle, and mixes freely. It also assumes that H and a co-reactant's own species don't crowd the precursor's, though in DFT's layers they do. Many windows rest on that, so a note gives rev-vdW-DF2's value with shared crowding where it differs. Each cycle has its own list of steps, whose choice can change a carbon-bearing precursor's growth hundreds of times, and decide whether there is any. A full layer can jam, since a step's products need their whole size in it, which can give a false lack of growth. Growth can be very sensitive to those sizes: making one residue 7% smaller cut one cycle's a hundredfold, and giving fragments that differ only in H their own sizes, in place of one, moved some onsets by over 200 K, in several functionals alike. Growth counts as the film's where it's near its composition, the precursor doesn't go on depositing with its residues, and no one foreign solid stays favoured, with over one atom a nm² of its foreign elements on the face, through all the doses (in unlimited growth, the precursor's) of the last cycle, or of most of the last ones where they swing. One usually is after some dose, so a real film may be impure. Growth doesn't count as self-limited where a longer dose of the precursor, or of a co-reactant with Al or Zn, was found to raise the deposit steeply, to several layers. All four functionals put every checked deposition from a halide, a carbonyl or RuO4 too far uphill, by about half of its enthalpy's mean size, so a lack of growth, or etching, may be false even where they agree. This model missed our pass mark against published processes (70% of each outcome right, and temperatures within 50 K, better than guessing their median and 75% in order). So did an earlier version, whose cases guided its changes. It ran at its own doses, on flat faces, and is fitted to no case, but wasn't built blind to any. Growth counted, self-limited or not, at any temperature that the paper tried, unless one foreign solid stayed favoured. The figures are rev-vdW-DF2's. Its new cases are too few for a pass. Of 6 processes that grew the metal, it grew it in 3, but all of those are just old cases with one more dose. In 6 that grew an oxide or a nitride, it grew no metal, but nothing else either. For 7 precursors, its temperatures of decomposition were a mean 219 K from the published ones (42% of the absolute temperature; +162 K with its sign), or 120 K (23%; +40 K) if their carbon can become graphite, against 85 K for guessing their median. Many of the published ones are only upper bounds, and one is disputed. On the old cases, which are no test of the changes, it grew the metal in 19 of the 24 that did (RPBE in 4, and rev-vdW-DF2 in 2 if every adsorbate crowds every other), and wrongly in 3 of the 11 that didn't. It was off by 78 K (16%; +58 K) in 18 lowest reported temperatures of growth, against 47 K for guessing, and by 267 K (50%; +255 K) in 8 of decomposition, or 126 K (24%; +37 K) with graphite, against 86 K. Temperatures outside 50 to 650 °C count as those ends, and without graphite 9 of the 15 precursors didn't decompose below 650 °C. Most of the processes that grew the metal burn the ligands of Ru, Rh or Ir, and none confirms the model's growth from a chloride, or of a silicide or an aluminide. The model also missed our pass mark on published processes for Co, Cu, Ni, Pt, W and four nitrides, with no silicide or aluminide among them. They were listed beforehand, but the model was then changed after runs on closely related cycles, and a few weren't calculated. In rev-vdW-DF2 it grew the metal in 13 of 15 that did (7 if every adsorbate crowds every other, and 4 in RPBE), though two of those were only a Cu precursor's own decomposition. The count stayed at 13 until more of nitrogen's steps were added, which made it 14, but that came after these results had been seen, so the gain is no test. It grew the metal in just 2 of 12 more that had been set aside as poorer tests. It grew a conducting nitride in 2 of 10 that did, and only from 450 °C. Of 28 that gave an oxide, another nitride or nothing, it wrongly grew the conductor in 11 (4 with that crowding), and nothing in 14. With O₂ or O₃ as the only co-reactant, all 12 processes of Co, Cu, Ni and W really gave oxides, but it gave the metal in 7. It was off by a mean 122 K (23% of the absolute temperature; +89 K with its sign) in 11 lowest reported temperatures of growth, most of all on the nitrides, against 79 K for guessing their median. In 11 temperatures of decomposition, many only bounds and none on Cu or Ni, it was off by 264 K (51%; +264 K), or 135 K (26%; +84 K) with graphite, against 66 K. Those figures count as 650 °C the 2 that didn't grow below that, and the 7 that didn't decompose (1 with graphite)."], "members": [{"member": "Ir(C2H4)2(acac)", "note": "In the model all sites are alike, and each fragment and top has the best place that was found, so on this face every site can act as the step's edge, and the terraces have no paths of their own. The precursor's carbon has no sink in the model's main runs, so any that stays shuts the face, and limits the growth by assumption. A lack of deposition by the precursor alone, or a window's upper end, is therefore no sign that it's stable. In the other limit, if its carbon can also become graphite with no barrier, which may be too easy, the precursor alone first goes on depositing at 200 °C in rev-vdW-DF2. Only bare C atoms and chains become graphite, so any other fragments can jam the face, and delay that by over 100 K.", "rev-vdW-DF2": 0.0, "r²SCAN+rVV10": 0.0, "optB88-vdW": 0.0, "RPBE": 0.0}, {"member": "Ir(C2H4)2Cp", "note": "In the model all sites are alike, and each fragment and top has the best place that was found, so on this face every site can act as the step's edge, and the terraces have no paths of their own. As the precursor lands, a ligand already lets go of much of its hold on the metal, so its binding includes that, and its first barriers aren't those of the whole molecule. Whether a search finds such a form is partly chance, and can make similar precursors' binding differ by over 2 eV. The precursor's carbon has no sink in the model's main runs, so any that stays shuts the face, and limits the growth by assumption. A lack of deposition by the precursor alone, or a window's upper end, is therefore no sign that it's stable. In the other limit, if its carbon can also become graphite with no barrier, which may be too easy, the precursor alone first goes on depositing at 400 °C in rev-vdW-DF2. Only bare C atoms and chains become graphite, so any other fragments can jam the face, and delay that by over 100 K.", "rev-vdW-DF2": 0.0, "r²SCAN+rVV10": 0.0, "optB88-vdW": 0.0, "RPBE": 0.0}, {"member": "Ir(CH2CHCH2)(CO)3", "note": "In the model all sites are alike, and each fragment and top has the best place that was found, so on this face every site can act as the step's edge, and the terraces have no paths of their own. As the precursor lands, a ligand already lets go of much of its hold on the metal, so its binding includes that, and its first barriers aren't those of the whole molecule. Whether a search finds such a form is partly chance, and can make similar precursors' binding differ by over 2 eV. The precursor's carbon has no sink in the model's main runs, so any that stays shuts the face, and limits the growth by assumption. A lack of deposition by the precursor alone, or a window's upper end, is therefore no sign that it's stable. In the other limit, if its carbon can also become graphite with no barrier, which may be too easy, the precursor alone first goes on depositing at 50 °C in rev-vdW-DF2. Only bare C atoms and chains become graphite, so any other fragments can jam the face, and delay that by over 100 K. Growth counts as self-limited at 250 to 275 °C in rev-vdW-DF2; 125 and 250 to 275 °C in r²SCAN+rVV10; 250 to 275 °C in optB88-vdW, though it's unlimited at a lower temperature. Only thresholds tell the two apart, so it may still rise in step with the dose. ", "rev-vdW-DF2": 0.0, "r²SCAN+rVV10": 0.0, "optB88-vdW": 0.0, "RPBE": 0.0}, {"member": "Ir(CH2CHCH2)3", "note": "In the model all sites are alike, and each fragment and top has the best place that was found, so on this face every site can act as the step's edge, and the terraces have no paths of their own. As the precursor lands, a ligand already lets go of much of its hold on the metal, so its binding includes that, and its first barriers aren't those of the whole molecule. Whether a search finds such a form is partly chance, and can make similar precursors' binding differ by over 2 eV. The precursor's carbon has no sink in the model's main runs, so any that stays shuts the face, and limits the growth by assumption. A lack of deposition by the precursor alone, or a window's upper end, is therefore no sign that it's stable. In the other limit, if its carbon can also become graphite with no barrier, which may be too easy, the precursor alone first goes on depositing at 50 °C in rev-vdW-DF2. Only bare C atoms and chains become graphite, so any other fragments can jam the face, and delay that by over 100 K. Growth counts as self-limited at 100 and 275 to 300 °C in optB88-vdW, though it's unlimited at a lower temperature. Only thresholds tell the two apart, so it may still rise in step with the dose. ", "rev-vdW-DF2": 0.0, "r²SCAN+rVV10": 0.0, "optB88-vdW": 0.0, "RPBE": 0.0}, {"member": "Ir(CH2CHCHCH2)Cp", "note": "In the model all sites are alike, and each fragment and top has the best place that was found, so on this face every site can act as the step's edge, and the terraces have no paths of their own. As the precursor lands, a ligand already lets go of much of its hold on the metal, so its binding includes that, and its first barriers aren't those of the whole molecule. Whether a search finds such a form is partly chance, and can make similar precursors' binding differ by over 2 eV. The precursor's carbon has no sink in the model's main runs, so any that stays shuts the face, and limits the growth by assumption. A lack of deposition by the precursor alone, or a window's upper end, is therefore no sign that it's stable. In the other limit, if its carbon can also become graphite with no barrier, which may be too easy, the precursor alone first goes on depositing at 375 °C in rev-vdW-DF2. Only bare C atoms and chains become graphite, so any other fragments can jam the face, and delay that by over 100 K.", "rev-vdW-DF2": 0.0, "r²SCAN+rVV10": 0.0, "optB88-vdW": 0.0, "RPBE": 0.0}, {"member": "Ir(EtCp)(chd)", "note": "At 575 °C in r²SCAN+rVV10 the deposit rises in step with the precursor's dose, though the precursor alone deposits almost nothing. That run has only the shared steps, and may crowd the precursor's own O, N or Si differently, so either result may be false. In the model all sites are alike, and each fragment and top has the best place that was found, so on this face every site can act as the step's edge, and the terraces have no paths of their own. As the precursor lands, a ligand already lets go of much of its hold on the metal, so its binding includes that, and its first barriers aren't those of the whole molecule. Whether a search finds such a form is partly chance, and can make similar precursors' binding differ by over 2 eV. The precursor's carbon has no sink in the model's main runs, so any that stays shuts the face, and limits the growth by assumption. A lack of deposition by the precursor alone, or a window's upper end, is therefore no sign that it's stable. In the other limit, if its carbon can also become graphite with no barrier, which may be too easy, the precursor alone first goes on depositing at 50 °C in rev-vdW-DF2. Only bare C atoms and chains become graphite, so any other fragments can jam the face, and delay that by over 100 K. Growth counts as self-limited at 575 and 625 to 650 °C in rev-vdW-DF2; 500 and 600 to 650 °C in r²SCAN+rVV10; 450 °C in optB88-vdW; 575 to 650 °C in RPBE, though it's unlimited at a lower temperature. Only thresholds tell the two apart, so it may still rise in step with the dose. ", "rev-vdW-DF2": 0.0, "r²SCAN+rVV10": 0.0, "optB88-vdW": 0.0, "RPBE": 0.0}, {"member": "Ir(EtCp)(cod)", "note": "In the model all sites are alike, and each fragment and top has the best place that was found, so on this face every site can act as the step's edge, and the terraces have no paths of their own. As the precursor lands, a ligand already lets go of much of its hold on the metal, so its binding includes that, and its first barriers aren't those of the whole molecule. Whether a search finds such a form is partly chance, and can make similar precursors' binding differ by over 2 eV. The precursor's carbon has no sink in the model's main runs, so any that stays shuts the face, and limits the growth by assumption. A lack of deposition by the precursor alone, or a window's upper end, is therefore no sign that it's stable. In the other limit, if its carbon can also become graphite with no barrier, which may be too easy, the precursor alone first goes on depositing at 375 °C in rev-vdW-DF2. Only bare C atoms and chains become graphite, so any other fragments can jam the face, and delay that by over 100 K.", "rev-vdW-DF2": 0.0, "r²SCAN+rVV10": 0.0, "optB88-vdW": 0.0, "RPBE": 0.0}, {"member": "Ir(MeCp)(chd)", "note": "At 475 to 500 °C in rev-vdW-DF2; 525 and 575 °C in r²SCAN+rVV10 the deposit rises in step with the precursor's dose, though the precursor alone deposits almost nothing. That run has only the shared steps, and may crowd the precursor's own O, N or Si differently, so either result may be false. In the model all sites are alike, and each fragment and top has the best place that was found, so on this face every site can act as the step's edge, and the terraces have no paths of their own. As the precursor lands, a ligand already lets go of much of its hold on the metal, so its binding includes that, and its first barriers aren't those of the whole molecule. Whether a search finds such a form is partly chance, and can make similar precursors' binding differ by over 2 eV. The precursor's carbon has no sink in the model's main runs, so any that stays shuts the face, and limits the growth by assumption. A lack of deposition by the precursor alone, or a window's upper end, is therefore no sign that it's stable. In the other limit, if its carbon can also become graphite with no barrier, which may be too easy, the precursor alone first goes on depositing at 75 °C in rev-vdW-DF2. Only bare C atoms and chains become graphite, so any other fragments can jam the face, and delay that by over 100 K. Growth counts as self-limited at 525 to 650 °C in rev-vdW-DF2; 550 and 600 to 650 °C in r²SCAN+rVV10; 575 to 650 °C in optB88-vdW, though it's unlimited at a lower temperature. Only thresholds tell the two apart, so it may still rise in step with the dose. ", "rev-vdW-DF2": 0.0, "r²SCAN+rVV10": 0.0, "optB88-vdW": 0.0, "RPBE": 0.0}, {"member": "Ir(MeCp)(cod)", "note": "In the model all sites are alike, and each fragment and top has the best place that was found, so on this face every site can act as the step's edge, and the terraces have no paths of their own. As the precursor lands, a ligand already lets go of much of its hold on the metal, so its binding includes that, and its first barriers aren't those of the whole molecule. Whether a search finds such a form is partly chance, and can make similar precursors' binding differ by over 2 eV. The precursor's carbon has no sink in the model's main runs, so any that stays shuts the face, and limits the growth by assumption. A lack of deposition by the precursor alone, or a window's upper end, is therefore no sign that it's stable. In the other limit, if its carbon can also become graphite with no barrier, which may be too easy, the precursor alone first goes on depositing at 375 °C in rev-vdW-DF2. Only bare C atoms and chains become graphite, so any other fragments can jam the face, and delay that by over 100 K.", "rev-vdW-DF2": 0.0, "r²SCAN+rVV10": 0.0, "optB88-vdW": 0.0, "RPBE": 0.0}, {"member": "Ir(acac)(CO)2", "note": "In the model all sites are alike, and each fragment and top has the best place that was found, so on this face every site can act as the step's edge, and the terraces have no paths of their own. As the precursor lands, a ligand already lets go of much of its hold on the metal, so its binding includes that, and its first barriers aren't those of the whole molecule. Whether a search finds such a form is partly chance, and can make similar precursors' binding differ by over 2 eV. The precursor's carbon has no sink in the model's main runs, so any that stays shuts the face, and limits the growth by assumption. A lack of deposition by the precursor alone, or a window's upper end, is therefore no sign that it's stable. In the other limit, if its carbon can also become graphite with no barrier, which may be too easy, the precursor alone first goes on depositing at 200 °C in rev-vdW-DF2. Only bare C atoms and chains become graphite, so any other fragments can jam the face, and delay that by over 100 K.", "rev-vdW-DF2": 0.0, "r²SCAN+rVV10": 0.0, "optB88-vdW": 0.0, "RPBE": 0.0}, {"member": "Ir(acac)3", "note": "In the model all sites are alike, and each fragment and top has the best place that was found, so on this face every site can act as the step's edge, and the terraces have no paths of their own. The precursor's carbon has no sink in the model's main runs, so any that stays shuts the face, and limits the growth by assumption. A lack of deposition by the precursor alone, or a window's upper end, is therefore no sign that it's stable. In the other limit, if its carbon can also become graphite with no barrier, which may be too easy, the precursor alone first goes on depositing at 250 °C in rev-vdW-DF2. Only bare C atoms and chains become graphite, so any other fragments can jam the face, and delay that by over 100 K.", "rev-vdW-DF2": 0.0, "r²SCAN+rVV10": 0.0, "optB88-vdW": 0.0, "RPBE": 0.0}, {"member": "Ir(cod)Cp", "note": "In the model all sites are alike, and each fragment and top has the best place that was found, so on this face every site can act as the step's edge, and the terraces have no paths of their own. As the precursor lands, a ligand already lets go of much of its hold on the metal, so its binding includes that, and its first barriers aren't those of the whole molecule. Whether a search finds such a form is partly chance, and can make similar precursors' binding differ by over 2 eV. The precursor's carbon has no sink in the model's main runs, so any that stays shuts the face, and limits the growth by assumption. A lack of deposition by the precursor alone, or a window's upper end, is therefore no sign that it's stable. In the other limit, if its carbon can also become graphite with no barrier, which may be too easy, the precursor alone first goes on depositing at 400 °C in rev-vdW-DF2. Only bare C atoms and chains become graphite, so any other fragments can jam the face, and delay that by over 100 K.", "rev-vdW-DF2": 0.0, "r²SCAN+rVV10": 0.0, "optB88-vdW": 0.0, "RPBE": 0.0}, {"member": "Ir(hfac)(CO)2", "note": "In the model all sites are alike, and each fragment and top has the best place that was found, so on this face every site can act as the step's edge, and the terraces have no paths of their own. As the precursor lands, a ligand already lets go of much of its hold on the metal, so its binding includes that, and its first barriers aren't those of the whole molecule. Whether a search finds such a form is partly chance, and can make similar precursors' binding differ by over 2 eV. The precursor's carbon has no sink in the model's main runs, so any that stays shuts the face, and limits the growth by assumption. A lack of deposition by the precursor alone, or a window's upper end, is therefore no sign that it's stable. In the other limit, if its carbon can also become graphite with no barrier, which may be too easy, the precursor alone still stops up to 650 °C in rev-vdW-DF2. Other residues, or fragments that don't reach bare C, can still shut the face, so that is no sign of stability either.", "rev-vdW-DF2": 0.0, "r²SCAN+rVV10": 0.0, "optB88-vdW": 0.0, "RPBE": 0.0}, {"member": "IrCp(CO)2", "note": "In the model all sites are alike, and each fragment and top has the best place that was found, so on this face every site can act as the step's edge, and the terraces have no paths of their own. As the precursor lands, a ligand already lets go of much of its hold on the metal, so its binding includes that, and its first barriers aren't those of the whole molecule. Whether a search finds such a form is partly chance, and can make similar precursors' binding differ by over 2 eV. The precursor's carbon has no sink in the model's main runs, so any that stays shuts the face, and limits the growth by assumption. A lack of deposition by the precursor alone, or a window's upper end, is therefore no sign that it's stable. In the other limit, if its carbon can also become graphite with no barrier, which may be too easy, the precursor alone first goes on depositing at 425 °C in rev-vdW-DF2. Only bare C atoms and chains become graphite, so any other fragments can jam the face, and delay that by over 100 K. Growth counts as self-limited at 525 to 650 °C in rev-vdW-DF2; 550 and 650 °C in r²SCAN+rVV10, though it's unlimited at a lower temperature. Only thresholds tell the two apart, so it may still rise in step with the dose.", "rev-vdW-DF2": 0.0, "r²SCAN+rVV10": 0.0, "optB88-vdW": 0.0, "RPBE": 0.0}, {"member": "IrF6", "note": "With shared crowding, 0 K. At 150 °C rev-vdW-DF2 favours solid C after CH3OH, by 0.43 eV an atom. The model keeps such atoms on top, for another dose to remove, so a real film may be less pure, or that solid. In the model all sites are alike, and each fragment and top has the best place that was found, so on this face every site can act as the step's edge, and the terraces have no paths of their own. IrF4 leaves as fast as its vapour pressure in the model allows at 50 °C in r²SCAN+rVV10; 50 °C in optB88-vdW. That rate is an upper bound, and the pressure can be several powers of ten off, so any etching, onset or end of growth there is unsure. Whether the film grows up to 400 °C in rev-vdW-DF2 is reversed if a metal atom can join or leave the film with one halogen, as at a kink.", "rev-vdW-DF2": 50.0, "r²SCAN+rVV10": 0.0, "optB88-vdW": 0.0, "RPBE": 0.0}], "agreement": {"margin": 25.0, "all methods but RPBE": {"on_each_member's_sign": {"agree": 0, "disagree": 0, "too_close_to_tell": 15}, "on_each_pair's_order": {"agree": 0, "disagree": 0, "too_close_to_tell": 105}}, "all methods": {"on_each_member's_sign": {"agree": 0, "disagree": 0, "too_close_to_tell": 15}, "on_each_pair's_order": {"agree": 0, "disagree": 0, "too_close_to_tell": 105}}, "r²SCAN+rVV10 against rev-vdW-DF2": {"on_each_member's_sign": {"agree": 0, "disagree": 0, "too_close_to_tell": 15}, "on_each_pair's_order": {"agree": 0, "disagree": 0, "too_close_to_tell": 105}, "mean_difference": -3.33, "mean_absolute_difference_as_percent_of_the_mean_size": null, "mean_absolute_difference_in_changes_between_members_as_percent_of_their_mean_size": null}, "optB88-vdW against rev-vdW-DF2": {"on_each_member's_sign": {"agree": 0, "disagree": 0, "too_close_to_tell": 15}, "on_each_pair's_order": {"agree": 0, "disagree": 0, "too_close_to_tell": 105}, "mean_difference": -3.33, "mean_absolute_difference_as_percent_of_the_mean_size": null, "mean_absolute_difference_in_changes_between_members_as_percent_of_their_mean_size": null}, "RPBE against rev-vdW-DF2": {"on_each_member's_sign": {"agree": 0, "disagree": 0, "too_close_to_tell": 15}, "on_each_pair's_order": {"agree": 0, "disagree": 0, "too_close_to_tell": 105}, "mean_difference": -3.33, "mean_absolute_difference_as_percent_of_the_mean_size": null, "mean_absolute_difference_in_changes_between_members_as_percent_of_their_mean_size": null}}}]}